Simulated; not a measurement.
{"series": "Ordered monolayers: R–PO(OH)₂ → RPO₃H* + H*; bare rutile TiO₂(110); 2.61 molecules per nm²", "what_changes": "the tail", "about": "These values are gathered from the members' own records, and the series may have further members that aren't given here. A pair of members is compared in the methods that have both. The methods disagree on it if two put it in opposite orders, each by more than any stated margin, and it's otherwise too close to tell if one is within that margin. Signs are counted likewise. A percentage is null where the mean size is within the margin. Agreement between methods doesn't show that they're right.", "quantities": [{"quantity": "the energy of the equation, per molecule, in eV", "methods_and_checks": ["Plane-wave PAW DFT in VASP 6.6.1, at 0 K with no vibrations. rev-vdW-DF2 relaxed the structures, and r²SCAN+rVV10, optB88-vdW and BEEF-vdW are single points on those. These calculations missed our marks against measured monolayers, as their changes of work function are off by 69 to 87%, mostly too negative, and their energies are unchecked. A second, harder search of 55 random layers found a packing over 0.1 eV lower for 3 of them, by up to 0.3 eV (16%). It moved their changes of work function, which depend strongly on the packing, by about 0.14 eV (12%) on average, and by up to 1.6 eV."], "members": [{"member": "R = ethyl", "rev-vdW-DF2": -2.66, "r²SCAN+rVV10": -2.96, "optB88-vdW": -2.86, "BEEF-vdW": -1.99}, {"member": "R = butyl", "rev-vdW-DF2": -2.86, "r²SCAN+rVV10": -3.17, "optB88-vdW": -3.16, "BEEF-vdW": -2.07}, {"member": "R = 1H,1H,2H,2H-perfluorohexyl", "rev-vdW-DF2": -2.96, "r²SCAN+rVV10": -3.36, "optB88-vdW": -3.38, "BEEF-vdW": -2.31}, {"member": "R = benzyl", "rev-vdW-DF2": -2.85, "r²SCAN+rVV10": -3.16, "optB88-vdW": -3.13, "BEEF-vdW": -2.17}, {"member": "R = octyl", "rev-vdW-DF2": -3.14, "r²SCAN+rVV10": -3.44, "optB88-vdW": -3.55, "BEEF-vdW": -2.4}, {"member": "R = 1H,1H,2H,2H-perfluorodecyl", "rev-vdW-DF2": -3.2, "r²SCAN+rVV10": -3.66, "optB88-vdW": -3.84, "BEEF-vdW": -2.68}, {"member": "R = 11-aminoundecyl", "rev-vdW-DF2": -3.48, "r²SCAN+rVV10": -3.77, "optB88-vdW": -4.01, "BEEF-vdW": -2.71}, {"member": "R = 11-hydroxyundecyl", "rev-vdW-DF2": -3.45, "r²SCAN+rVV10": -3.75, "optB88-vdW": -3.98, "BEEF-vdW": -2.68}, {"member": "R = undec-10-enyl", "rev-vdW-DF2": -3.37, "r²SCAN+rVV10": -3.68, "optB88-vdW": -3.87, "BEEF-vdW": -2.6}, {"member": "R = undecyl", "rev-vdW-DF2": -3.38, "r²SCAN+rVV10": -3.68, "optB88-vdW": -3.89, "BEEF-vdW": -2.6}, {"member": "R = 12,12,12-trifluorododecyl", "rev-vdW-DF2": -3.55, "r²SCAN+rVV10": -3.87, "optB88-vdW": -4.13, "BEEF-vdW": -2.8}, {"member": "R = biphenyl-4-yl", "rev-vdW-DF2": -3.12, "r²SCAN+rVV10": -3.48, "optB88-vdW": -3.54, "BEEF-vdW": -2.4}, {"member": "R = dodecyl", "rev-vdW-DF2": -3.48, "r²SCAN+rVV10": -3.78, "optB88-vdW": -4.03, "BEEF-vdW": -2.69}, {"member": "R = octadecyl", "rev-vdW-DF2": -3.99, "r²SCAN+rVV10": -4.28, "optB88-vdW": -4.73, "BEEF-vdW": -3.17}], "agreement": {"margin": 0.1, "all methods": {"on_each_member's_sign": {"agree": 14, "disagree": 0}, "on_each_pair's_order": {"agree": 65, "disagree": 0, "too_close_to_tell": 26}}, "r²SCAN+rVV10 against rev-vdW-DF2": {"on_each_member's_sign": {"agree": 14, "disagree": 0}, "on_each_pair's_order": {"agree": 69, "disagree": 0, "too_close_to_tell": 22}, "mean_difference": -0.325, "mean_absolute_difference_as_percent_of_the_mean_size": 10.0, "mean_absolute_difference_in_changes_between_members_as_percent_of_their_mean_size": 11.4}, "optB88-vdW against rev-vdW-DF2": {"on_each_member's_sign": {"agree": 14, "disagree": 0}, "on_each_pair's_order": {"agree": 73, "disagree": 0, "too_close_to_tell": 18}, "mean_difference": -0.472, "mean_absolute_difference_as_percent_of_the_mean_size": 14.5, "mean_absolute_difference_in_changes_between_members_as_percent_of_their_mean_size": 41.8}, "BEEF-vdW against rev-vdW-DF2": {"on_each_member's_sign": {"agree": 14, "disagree": 0}, "on_each_pair's_order": {"agree": 66, "disagree": 0, "too_close_to_tell": 25}, "mean_difference": 0.73, "mean_absolute_difference_as_percent_of_the_mean_size": 22.5, "mean_absolute_difference_in_changes_between_members_as_percent_of_their_mean_size": 20.6}}}, {"quantity": "the change of work function, in eV", "methods_and_checks": ["Plane-wave PAW DFT in VASP 6.6.1, at 0 K with no vibrations. rev-vdW-DF2 relaxed the structures, and r²SCAN+rVV10, optB88-vdW and BEEF-vdW are single points on those. These calculations missed our marks against measured monolayers, as their changes of work function are off by 69 to 87%, mostly too negative, and their energies are unchecked. A second, harder search of 55 random layers found a packing over 0.1 eV lower for 3 of them, by up to 0.3 eV (16%). It moved their changes of work function, which depend strongly on the packing, by about 0.14 eV (12%) on average, and by up to 1.6 eV."], "members": [{"member": "R = ethyl", "rev-vdW-DF2": -1.46, "r²SCAN+rVV10": -1.47, "optB88-vdW": -1.46, "BEEF-vdW": -1.37}, {"member": "R = butyl", "rev-vdW-DF2": -1.19, "r²SCAN+rVV10": -1.19, "optB88-vdW": -1.19, "BEEF-vdW": -1.12}, {"member": "R = 1H,1H,2H,2H-perfluorohexyl", "rev-vdW-DF2": 0.21, "r²SCAN+rVV10": 0.23, "optB88-vdW": 0.23, "BEEF-vdW": 0.29}, {"member": "R = benzyl", "rev-vdW-DF2": -1.23, "r²SCAN+rVV10": -1.23, "optB88-vdW": -1.23, "BEEF-vdW": -1.16}, {"member": "R = octyl", "rev-vdW-DF2": -1.19, "r²SCAN+rVV10": -1.19, "optB88-vdW": -1.19, "BEEF-vdW": -1.12}, {"member": "R = 1H,1H,2H,2H-perfluorodecyl", "rev-vdW-DF2": 0.25, "r²SCAN+rVV10": 0.27, "optB88-vdW": 0.27, "BEEF-vdW": 0.33}, {"member": "R = 11-aminoundecyl", "rev-vdW-DF2": -1.32, "r²SCAN+rVV10": -1.32, "optB88-vdW": -1.31, "BEEF-vdW": -1.24}, {"member": "R = 11-hydroxyundecyl", "rev-vdW-DF2": -0.43, "r²SCAN+rVV10": -0.42, "optB88-vdW": -0.42, "BEEF-vdW": -0.36}, {"member": "R = undec-10-enyl", "rev-vdW-DF2": -1.02, "r²SCAN+rVV10": -1.02, "optB88-vdW": -1.02, "BEEF-vdW": -0.95}, {"member": "R = undecyl", "rev-vdW-DF2": -1.11, "r²SCAN+rVV10": -1.12, "optB88-vdW": -1.11, "BEEF-vdW": -1.04}, {"member": "R = 12,12,12-trifluorododecyl", "rev-vdW-DF2": -0.89, "r²SCAN+rVV10": -0.89, "optB88-vdW": -0.89, "BEEF-vdW": -0.82}, {"member": "R = biphenyl-4-yl", "rev-vdW-DF2": -1.22, "r²SCAN+rVV10": -1.23, "optB88-vdW": -1.22, "BEEF-vdW": -1.16}, {"member": "R = dodecyl", "rev-vdW-DF2": -1.17, "r²SCAN+rVV10": -1.17, "optB88-vdW": -1.17, "BEEF-vdW": -1.09}, {"member": "R = octadecyl", "rev-vdW-DF2": -1.19, "r²SCAN+rVV10": -1.19, "optB88-vdW": -1.18, "BEEF-vdW": -1.11}], "agreement": {"margin": 0.3, "all methods": {"on_each_member's_sign": {"agree": 12, "disagree": 0, "too_close_to_tell": 2}, "on_each_pair's_order": {"agree": 41, "disagree": 0, "too_close_to_tell": 50}}, "r²SCAN+rVV10 against rev-vdW-DF2": {"on_each_member's_sign": {"agree": 12, "disagree": 0, "too_close_to_tell": 2}, "on_each_pair's_order": {"agree": 41, "disagree": 0, "too_close_to_tell": 50}, "mean_difference": 0.00143, "mean_absolute_difference_as_percent_of_the_mean_size": 0.6, "mean_absolute_difference_in_changes_between_members_as_percent_of_their_mean_size": 1.8}, "optB88-vdW against rev-vdW-DF2": {"on_each_member's_sign": {"agree": 12, "disagree": 0, "too_close_to_tell": 2}, "on_each_pair's_order": {"agree": 41, "disagree": 0, "too_close_to_tell": 50}, "mean_difference": 0.005, "mean_absolute_difference_as_percent_of_the_mean_size": 0.5, "mean_absolute_difference_in_changes_between_members_as_percent_of_their_mean_size": 1.4}, "BEEF-vdW against rev-vdW-DF2": {"on_each_member's_sign": {"agree": 12, "disagree": 0, "too_close_to_tell": 2}, "on_each_pair's_order": {"agree": 41, "disagree": 0, "too_close_to_tell": 50}, "mean_difference": 0.0743, "mean_absolute_difference_as_percent_of_the_mean_size": 7.5, "mean_absolute_difference_in_changes_between_members_as_percent_of_their_mean_size": 1.5}}}]}